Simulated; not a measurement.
{"series": "The size of Ga on a site of Ge in crystals with a gap, at the charge -1", "what_changes": "the host", "about": "These values are gathered from the members' own records, and the series may have further members that aren't given here. A pair of members is compared in the methods that have both. The methods disagree on it if two put it in opposite orders, each by more than any stated margin, and it's otherwise too close to tell if one is within that margin. Signs are counted likewise. A percentage is null where the mean size is within the margin. Agreement between methods doesn't show that they're right.", "quantities": [{"quantity": "the relaxation volume with the Fermi level tied to the valence band's edge, in Å³", "methods_and_checks": ["Plane-wave PAW DFT, from supercells' stresses, with each method on its own lattice. Against measurements, and as a share of their mean size, HSE06 missed the volumes of 12 dopants in Si, Ge, GaAs and diamond by 20% on average, the pressure shifts of 16 levels in Si, Ge, GaAs and InP by 19%, and the traceless dipoles of 6 defects in Si and diamond by 26%, with every clear sign right. Most of those levels' shifts are largely the band's own. No other host was checked, and so no oxide or nitride."], "members": [{"member": "germanium", "note": "This volume may depend on the supercell."}, {"member": "rutile GeO2", "HSE06": 3.2, "DD-r²SCAN": 3.1, "r²SCAN": 3.1, "HSEsol": 3.0}]}]}